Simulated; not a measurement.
{"series": "Rh clusters on bare GaAs(110)", "what_changes": "the number of atoms", "about": "These values are gathered from the members' own records, and the series may have further members that aren't given here. A pair of members is compared in the methods that have both. The methods disagree on it if two put it in opposite orders, each by more than any stated margin, and it's otherwise too close to tell if one is within that margin. Signs are counted likewise. A percentage is null where the mean size is within the margin. Agreement between methods doesn't show that they're right.", "quantities": [{"quantity": "energy per atom over the bulk metal, in eV", "methods_and_checks": ["Slab DFT in our DFT code, on the lowest flat and heaped clusters that a search with learned potentials and DFT found. Each semilocal method relaxed those, and any hybrid's or VASP's values are single points. A positive binding is a gain. One that breaks or much stretches a bond of the slab counts as reacted, and is used only where no other was found, or where most clusters react. A cluster is heaped if an atom sits on top of others, or stands over 1.2 Å above one and clearly further from the slab, so an upright one counts. Any other is called flat, and can be tilted, puckered or even three-dimensional. Either may be a saddle. This method missed our own marks against measurements. In r²SCAN+rVV10, dimers' binding on metals had a median error of 47% (0.09 eV; always guessing the measured median gives 34%), too strong in 6 of 14, with the right sign in 10 of 11 changes over 0.1 eV. Lone atoms' binding, nearly all on metals, had a median error of 26% (0.53 eV; always guessing the measured median gives 15%), too strong in 21 of 26, with the right sign in 48 of 62 changes over 0.1 eV. Whether the flat cluster of six is the lower gave the observed wetting in 50 of 59 pairs, and wrongly said 'wets' in 9 and 'does not wet' in 0, while guessing that metals alone are wetted gets 50. No nitride, silica or passivated face was among these. The search can miss a form's lowest cluster, and the slab, its mesh or a sheet's cell can be too small. A search of twice the effort from another seed, on 25 random pairs whose surface mostly stays intact, ended over 0.1 eV lower for 8 of 129 structures and as much higher for 1 (by at most 1.2 eV, or 11% of that one's binding against free atoms). It found 6 forms that the first hadn't, and missed 3. With a denser mesh (and a metal one layer thicker) or a wider sheet, the binding per atom of 12 clusters of four against free atoms moved by at most 0.09 eV (2%). Heaped less flat moved by at most 0.11 eV (10% of its mean size), but for one case whose new search missed the lowest heap, by 2.0 eV."], "members": [{"member": "2 atoms", "note": "The surface reacts, and a lower structure may well have been missed.", "r²SCAN+rVV10": 1.1, "PBEsol": 0.91, "rev-vdW-DF2": 1.04}, {"member": "3 atoms", "note": "The surface reacts, and a lower structure may well have been missed.", "r²SCAN+rVV10": 0.73, "PBEsol": 0.59, "rev-vdW-DF2": 0.68}], "agreement": {"margin": 0.04, "all methods": {"on_each_member's_sign": {"agree": 2, "disagree": 0}, "on_each_pair's_order": {"agree": 1, "disagree": 0}}, "PBEsol against r²SCAN+rVV10": {"on_each_member's_sign": {"agree": 2, "disagree": 0}, "on_each_pair's_order": {"agree": 1, "disagree": 0}, "mean_difference": -0.165, "mean_absolute_difference_as_percent_of_the_mean_size": 18.0, "mean_absolute_difference_in_changes_between_members_as_percent_of_their_mean_size": 13.5}, "rev-vdW-DF2 against r²SCAN+rVV10": {"on_each_member's_sign": {"agree": 2, "disagree": 0}, "on_each_pair's_order": {"agree": 1, "disagree": 0}, "mean_difference": -0.055, "mean_absolute_difference_as_percent_of_the_mean_size": 6.0, "mean_absolute_difference_in_changes_between_members_as_percent_of_their_mean_size": 2.7}}}]}